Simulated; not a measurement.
{"series": "Local modes of O_As–H_i(0) across hosts", "what_changes": "the host", "about": "These values are gathered from the members' own records, and the series may have further members that aren't given here. A pair of members is compared in the methods that have both. The methods disagree on it if two put it in opposite orders, each by more than any stated margin, and it's otherwise too close to tell if one is within that margin. Signs are counted likewise. A percentage is null where the mean size is within the margin. Agreement between methods doesn't show that they're right.", "quantities": [{"quantity": "the harmonic wavenumber of the highest local vibrational mode of the defect's light atoms and their neighbours, in cm⁻¹", "methods_and_checks": ["Plane-wave PAW DFT in VASP, by finite displacements, in cells of 64 to 224 sites. Each method relaxes the defect itself, on one fixed lattice. A mode counts as local only outside the host's phonon bands, so a defect with none may still vibrate faster than one whose mode lies in a gap between them. Another method's value is for the mode that is highest in r²SCAN, though it may not be that method's own highest. It's r²SCAN's value times their ratio, which may be from a smaller cell or fewer k-points. A small v is a vacancy. For modes of H, r²SCAN passed a check against 43 measured lines, mostly stretches, in Si, Ge, III–V and II–VI compounds and oxides. Taking the anharmonic fundamental where one is given, it was 3.3% off on average and 12% at worst, and its changes between defects in one host were 15% off, with the right sign in all 61 that were over 3%. Ten of those stretches have only a harmonic value, which was 5% too high on average. With the same anharmonic shifts, HSE06 was about 4% off (mostly too high), PBEsol 6% (mostly too low) and RPBE 3%."], "members": [{"member": "zinc-blende AlAs", "note": "In r²SCAN it lies 301% above the host's phonon bands. The light atom with the largest share is H (98%), which is nearest to Al at 1.69 Å and Al at 1.86 Å.", "r²SCAN": 1618.0, "HSE06": 1605.0, "PBEsol": 1586.0, "RPBE": 1622.0}, {"member": "zinc-blende GaAs", "note": "In r²SCAN it lies 633% above the host's phonon bands. The light atom with the largest share is H (99%), which is nearest to Ga at 1.54 Å.", "r²SCAN": 2090.0, "HSE06": 2097.0, "PBEsol": 1961.0, "RPBE": 2014.0}], "agreement": {"margin": 10.0, "all methods": {"on_each_member's_sign": {"agree": 2, "disagree": 0}, "on_each_pair's_order": {"agree": 1, "disagree": 0}}, "HSE06 against r²SCAN": {"on_each_member's_sign": {"agree": 2, "disagree": 0}, "on_each_pair's_order": {"agree": 1, "disagree": 0}, "mean_difference": -3.0, "mean_absolute_difference_as_percent_of_the_mean_size": 0.5, "mean_absolute_difference_in_changes_between_members_as_percent_of_their_mean_size": 4.2}, "PBEsol against r²SCAN": {"on_each_member's_sign": {"agree": 2, "disagree": 0}, "on_each_pair's_order": {"agree": 1, "disagree": 0}, "mean_difference": -80.5, "mean_absolute_difference_as_percent_of_the_mean_size": 4.3, "mean_absolute_difference_in_changes_between_members_as_percent_of_their_mean_size": 20.6}, "RPBE against r²SCAN": {"on_each_member's_sign": {"agree": 2, "disagree": 0}, "on_each_pair's_order": {"agree": 1, "disagree": 0}, "mean_difference": -36.0, "mean_absolute_difference_as_percent_of_the_mean_size": 2.2, "mean_absolute_difference_in_changes_between_members_as_percent_of_their_mean_size": 16.9}}}]}